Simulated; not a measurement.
{"formula": "BaAgAl6", "space_group": "P4/mmm", "property": "plasma frequency and Fermi velocity", "method": {"name": "r²SCAN", "program": "The DFT code and BoltzTraP2 26.3.1", "known_error": "In our tests on 28 metals, its plasma frequencies missed the measured ones by 13% in the median and were mostly too high, most of all in the magnets Fe and FeSn, at 1.7 and 2.6 times the measured."}, "notes": ["BoltzTraP2 interpolated the bands from 1920 irreducible k-points. The sums over the Fermi surface are at 300 K, without spin–orbit coupling. The plasma frequency is Drude's, unscreened. All electrons are taken to have one mean free path λ, which isn't calculated. Correlations that make electrons heavier are left out."], "values": {"plasma_frequency_eV": 4.43, "rms_fermi_velocity_1e5_m_per_s": 7.53, "resistivity_times_mean_free_path_1e-16_ohm_m2": 20.4, "lowest_plasma_frequency_eV": 3.1, "highest_plasma_frequency_eV": 4.97, "resistivity_times_mean_free_path_along_best_axis_1e-16_ohm_m2": 16.4, "resistivity_times_mean_free_path_along_worst_axis_1e-16_ohm_m2": 39.7}, "structure": {"cell": {"a": 4.527, "c": 8.403}, "sites": [["Ba", "1a", 0, 0, 0], ["Ag", "1b", 0, 0, 0.5], ["Al", "2h", 0.5, 0.5, 0.1579], ["Al", "4i", 0, 0.5, 0.3328]], "relaxed_in": "r²SCAN", "starting_structure": "a guess, made by putting other elements into a known structure and scaling its cell"}, "ground_state": {"method": "r²SCAN", "program": "dft", "energy_above_hull_meV_per_atom": 9, "magnetic_order": "none"}, "notes_on_the_results": {"notes": ["The plasma frequency is 4.97 eV in the ab plane and 3.10 along c, with a root mean square of 4.43. On their own k-mesh, these sums have 0.29 states per eV and atom at the Fermi level.", "The resistivity times λ is 16.4 × 10⁻¹⁶ Ω m² in the ab plane and 39.7 along c, with a harmonic mean of 20.4."]}, "run_times": {"this_property": ["r²SCAN single point with band energies, 2 runs (8 atoms, 294 k-points): 12 s (bands at 54 k-points) and 13 s (bands at 126 k-points) on 4 vCPUs (AMD EPYC).", "r²SCAN single point with band energies, 7 runs (8 atoms, 294 k-points): from 7 s (bands at 300 k-points) to 18 s (bands at 1,920 k-points) on 16 vCPUs (AMD EPYC), summing to 72 s.", "BoltzTraP2, band interpolation and Boltzmann transport, 5 runs (8 atoms, 4 bands): from 4 s (54 irreducible k-points) to 27 s (1,920 irreducible k-points) on 4 vCPUs (AMD EPYC), summing to 51 s.", "Together these used 24 vCPU-minutes."]}}